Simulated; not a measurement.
{"series": "Pairs of Ti on a site of Mg with a defect on a site of Mg in rock-salt MgO, at the charge -1", "what_changes": "the partner", "about": "These values are gathered from the members' own records, and the series may have further members that aren't given here. A pair of members is compared in the methods that have both. The methods disagree on it if two put it in opposite orders, each by more than any stated margin, and it's otherwise too close to tell if one is within that margin. Signs are counted likewise. A percentage is null where the mean size is within the margin. Agreement between methods doesn't show that they're right.", "quantities": [{"quantity": "the relaxation volume with the Fermi level tied to the valence band's edge, in Å³", "methods_and_checks": ["Plane-wave PAW DFT, from supercells' stresses, with each method on its own lattice. Against measurements, and as a share of their mean size, HSE06 missed the volumes of 12 dopants in Si, Ge, GaAs and diamond by 20% on average, the pressure shifts of 16 levels in Si, Ge, GaAs and InP by 19%, and the traceless dipoles of 6 defects in Si and diamond by 26%, with every clear sign right. Most of those levels' shifts are largely the band's own. No other host was checked, and so no oxide or nitride."], "members": [{"member": "Ga on a site of Mg", "HSE06": 16.4, "DD-r²SCAN": 16.2, "r²SCAN": 15.6}, {"member": "Li on a site of Mg", "HSE06": 3.9, "DD-r²SCAN": 4.3, "r²SCAN": 3.7}, {"member": "Na on a site of Mg", "HSE06": 9.1, "DD-r²SCAN": 9.2, "r²SCAN": 8.8}, {"member": "a vacancy of Mg", "HSE06": 3.2, "DD-r²SCAN": 3.4, "r²SCAN": 2.9}], "agreement": {"margin": 0.7, "all methods": {"on_each_member's_sign": {"agree": 4, "disagree": 0}, "on_each_pair's_order": {"agree": 5, "disagree": 0, "too_close_to_tell": 1}}, "DD-r²SCAN against HSE06": {"on_each_member's_sign": {"agree": 4, "disagree": 0}, "on_each_pair's_order": {"agree": 5, "disagree": 0, "too_close_to_tell": 1}, "mean_difference": 0.125, "mean_absolute_difference_as_percent_of_the_mean_size": 2.8, "mean_absolute_difference_in_changes_between_members_as_percent_of_their_mean_size": 4.2}, "r²SCAN against HSE06": {"on_each_member's_sign": {"agree": 4, "disagree": 0}, "on_each_pair's_order": {"agree": 5, "disagree": 0, "too_close_to_tell": 1}, "mean_difference": -0.4, "mean_absolute_difference_as_percent_of_the_mean_size": 4.9, "mean_absolute_difference_in_changes_between_members_as_percent_of_their_mean_size": 4.0}}}]}